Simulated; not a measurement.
{"formula": "RaSbO2Cl", "space_group": "Cmcm", "property": "orbital make-up of the electronic states", "method": {"name": "r²SCAN, with Löwdin's projections of the states", "program": "our DFT code", "known_error": "In our tests on 61 crystals, our DFT code and VASP agreed within 0.05 eV on a centre and 1 point on a share nine times in ten, but another choice of orbitals often changes a share by 10 to 60% of itself, and typically moves a centre by 0.1 eV, or by 0.3 for an early metal's d and 0.7 for a metal's p."}, "notes": ["Our DFT code projects the states on free atoms' orbitals, made orthogonal by Löwdin's method, and our own script averages over energy, so counts and shares are approximate.", "A shell's centre is the mean energy of the middle 80% of its filled states, over all its element's atoms, and its marks are the means around their 10% and 90% points. Its count includes its share of the bonds, so a formally empty shell has one too.", "What a shell has below the lowest energy that is counted, as in the 2s bands of N, O and F, is left out, so its count can be short.", "Energies are from the valence-band top, and states are counted down to −12 eV, or −17 for Sb 5s. A shell may have gaps between its marks, so its centre is a mean and needn't be a level. Weight in a distant band can pull a mark far out, and the centre too.", "The shares of the highest filled and the lowest empty state are means over any states that are degenerate with them. Those within 0.3 eV can differ, since a flatter band nearby can outweigh that state.", "The rest of the states lies in shells that aren't named, such as most elements' outer s, or in no orbital, as between the atoms. Most metals' empty p shells aren't projected on, so their neighbours' counts and shares take in part of that weight.", "The empty d shell of Ra is projected on for the shares, and not for the counts.", "The d shell of Ra is wide enough to take in part of the neighbours' states, so its weight in the filled states can be too high.", "These states are calculated without spin–orbit coupling, which would split Sb 5p.", "The remaining notes are on the crystal's structure and ground state.", "Nearly all the compounds of Ra from which the hull is built are copies of like elements' compounds, so a missing competing phase is likelier than usual.", "The gap in r²SCAN is typically 20 to 30% too narrow, by our tests."], "values": {"filled_shells": {"Sb 5s": {"electrons_per_atom": 1.5, "centre_eV": -6.52, "lower_mark_eV": -9.4, "upper_mark_eV": -0.6}, "Sb 5p": {"electrons_per_atom": 1.6, "centre_eV": -3.42, "lower_mark_eV": -5.3, "upper_mark_eV": -0.5}, "O 2p": {"electrons_per_atom": 5.1, "centre_eV": -2.97, "lower_mark_eV": -6.4, "upper_mark_eV": -1.3}, "Cl 3p": {"electrons_per_atom": 5.8, "centre_eV": -2.64, "lower_mark_eV": -3.4, "upper_mark_eV": -2.0}}, "shares_within_0.3_eV_of_the_valence_band_top_percent": {"O 2p": 49, "Sb 5p": 21, "Sb 5s": 18, "Cl 3p": 5, "Ra 6d": 3, "the rest": 4}, "shares_within_0.3_eV_of_the_conduction_band_bottom_percent": {"Sb 5p": 56, "Ra 6d": 9, "Cl 3p": 3, "O 2p": 2, "the rest": 29}, "shares_of_the_highest_filled_state_percent": {"O 2p": 51, "Sb 5p": 19, "Sb 5s": 18, "Cl 3p": 5, "Ra 6d": 4, "the rest": 4}, "shares_of_the_lowest_empty_state_percent": {"Sb 5p": 56, "Ra 6d": 7, "Cl 3p": 3, "the rest": 33}}, "structure": {"cell": {"a": 5.993, "b": 13.448, "c": 5.574}, "sites": [["Ra", "4c", 0, 0.1295, 0.25], ["Sb", "4c", 0, 0.4345, 0.25], ["O", "8e", 0.2876, 0, 0], ["Cl", "4c", 0, 0.7482, 0.25]], "relaxed_in": "r²SCAN", "starting_structure": "a guess, made by putting other elements into another crystal's structure, with its cell estimated from like compounds, by learned potentials and a fit to DFT's volumes"}, "ground_state": {"method": "r²SCAN", "program": "our DFT code", "energy_above_hull_meV_per_atom": 0, "magnetic_order": "none"}, "run_times": {"this_property": ["Our DFT code, r²SCAN single point with density of states, 2 runs (10 atoms, 5×5×5 k-mesh, 10×10×10 k-mesh for the density of states): 24 to 27 s each on 16 vCPUs (Intel Xeon).", "Of these, the runs added for the analysis of the shells (methods run: r²SCAN) used 7.2 vCPU-minutes.", "Of these, the runs added for the analysis of the band edges (methods run: r²SCAN) used 6.4 vCPU-minutes.", "A calculation may also rest on runs that weren't added for it."]}}